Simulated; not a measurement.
{"property": "local vibrational modes of a defect", "host": "wurtzite GaN", "formula": "GaN", "defect": "In on a site of Ga paired with Si on a site of Ga", "symbol": "In_Ga–Si_Ga", "charge": "+1", "space_group_of_the_host": "P6_3mc", "series": ["Local modes of Si on a site of Ga paired with another defect, in wurtzite GaN", "Local modes of In_Ga–Si_Ga in wurtzite GaN, by charge", "Local modes of In_Ga–Si_Ga(+1) across hosts"], "method": "Every value is calculated by DFT, and not measured, in the plane-wave PAW program VASP 6.6.1, and is in the meta-GGA r²SCAN unless it's under another method's name. The cell has 72 sites, on the lattice of r²SCAN in our DFT code, with one mean-value k-point, a cutoff of 500 eV and the PAW files Ga_d_GW, In_d, N_GW_new and Si. Its charge has a uniform background, and its forces no correction for that. Each run began with a rough one in PBEsol, from neutral atoms, whose mismatch in charge can set off a BRMIX warning there. The form and spin that it starts from were the lowest at this charge in HSE06, in a search of many sites, shapes and spins in our DFT code, on an earlier build, in which this charge is stable for some Fermi levels. That leaves out states whose carrier spreads into the host's bands. Such a search misses a lower form in about 4% of cases. r²SCAN relaxed that start, and moved the light atom (Si#1) by ±0.02 Å along three axes. The other force constants began as the perfect supercell's in r²SCAN, with guessed springs for new bonds. Those that a local mode needs were then calculated, by further moves along it, until at least 95% of it lay along calculated moves. That analysis is by our own code. To compare methods, the screened hybrid HSE06 and the GGAs PBEsol and RPBE were each set to relax the defect in that cell, and to move it there along the highest of those modes, up to three (only the highest of a degenerate set), allowing for a small change in their shape. All keep that one lattice. Each method's own would change its values. There is no dispersion term, spin–orbit coupling, temperature or zero-point expansion of the lattice.", "lab_check": "For modes of heavier atoms, r²SCAN passed a check against 45 measured lines in semiconductors, with none in an oxide. It found no mode for one. Its harmonic values of the rest were 2.0% off on average and 9% at worst, and its changes between defects in one host were 8% off, with the right sign in 269 of the 270 that were over 3%. HSE06 was about 2% off, and PBEsol and RPBE 3 to 4% too low. Over both H and heavier atoms, 45 isotope shifts were 4.6% off. Most of the measured lines were read in abstracts, reviews and tables, and no mode in a gap of the host's bands was among them.", "known_error": "In 95 defects in oxides, nitrides and other crystals with wide gaps, a cell of about twice this size changed local modes by 0.5% on average and 2.6% at most, but for one that relaxed otherwise. A 2×2×2 k-mesh changed those of about 120 defects by 0.2% on average and 3% at most. Harder PAW files at 950 eV changed 115 defects' modes by 0.5% on average and 7% at most. Moving every atom changed three defects' by at most 0.2%. A mode near a band's edge can count as local in one cell and not in another, and one can be missed if it's weakly localised, above all in a gap, or if it lies mostly on a displaced neighbour. Under 1,000 cm⁻¹ HSE06's values, which come from its forces, are now and then rough. ", "definitions": "A local mode here lies outside the perfect crystal's phonon bands (over 1% above their top, or in a gap and 2.5% clear of them), and has at least 30% of its kinetic energy on the light atoms and their neighbours. The defect's other atoms may have modes of their own, which are given apart, and only where they were calculated and lie over 2% above the bands. The point group is that of the atoms within about 3 Å of the defect, to 0.05 Å. Modes that it makes degenerate are given as one, at their mean, since the cell's shape and its k-points can split them, and can lower the point group too. Wavenumbers are harmonic unless they're called anharmonic, and are for each element's commonest isotope. Whether a mode shows in infrared absorption or Raman scattering isn't calculated. A light atom's force constants and own wavenumbers are with every other atom held, along its three principal axes, and aren't lines of a spectrum. Its quartiles are those of the wavenumbers among which its kinetic energy along that axis is shared once all atoms move. Inside the host's bands these are rough, since they rest mostly on the perfect crystal's force constants, and are no sharp lines. A small v is a vacancy.", "structure_in_r²SCAN": {"shape": "One Si lies on a 4-fold site of Ga, with 4 N at 1.76 to 1.79 Å. One In lies on a 4-fold site of Ga, with 4 N at 2.10 to 2.15 Å. Those two atoms are 3.22 Å apart.", "point_group": "C1", "atoms_Å": {"Si#1": "0.000 0.000 0.000", "N#2": "-0.092 1.639 -0.629", "N#3": "-1.439 -0.853 -0.582", "N#4": "1.476 -0.810 -0.581", "N#5": "0.026 0.026 1.788", "In#6": "1.623 2.779 -0.004", "Ga#7": "-3.143 0.030 0.011"}, "largest_force_left_eV/Å": 0.003}, "electrons_in_r²SCAN": {"net_spin_μB": 0, "least_gap_within_one_spin_at_the_k_point_eV": 3.55, "energies_of_other_net_spins_above_it_unrelaxed_eV": {"2 μB": 3.5}}, "top_of_the_host's_phonon_bands_in_r²SCAN": "742 cm⁻¹, from the force constants of a perfect cell of 156 sites. Those lack the long-range field of the longest longitudinal optical waves, which may lie higher, or in a gap. Without that field a gap among the optical bands can also close, and a mode in it then isn't listed.", "local_modes": [{"r²SCAN_wavenumber_cm⁻¹": 809, "degeneracy": 1, "lies": "9% above the host's phonon bands", "motion": "It mainly stretches N#2–Si#1.", "shares_of_its_kinetic_energy": {"N#2": 0.66, "Si#1": 0.21}, "moves_for_a_longest_of_1": {"Si#1": "0.06 -0.37 0.14", "N#2": "-0.05 0.94 -0.34", "N#3": "-0.11 -0.05 -0.04", "N#5": "-0.01 0.05 0.05"}, "changes_of_bonds_with_those_moves": {"Si#1–N#2": 1.4, "Si#1–N#4": -0.17}, "direction_of_Si#1's_move": "69° from the c axis", "isotopes_in_r²SCAN": [{"change": "³⁰Si in place of ²⁸Si at Si#1", "wavenumber_cm⁻¹": 804, "shift_cm⁻¹": -5.2}, {"change": "¹⁵N in place of ¹⁴N at N#2", "wavenumber_cm⁻¹": 792, "shift_cm⁻¹": -17.1}], "by_method_cm⁻¹": {"r²SCAN": 809, "HSE06": 813, "PBEsol": 787, "RPBE": 806}, "methods'_range_as_%_of_their_mean": 3.2}, {"r²SCAN_wavenumber_cm⁻¹": 791, "degeneracy": 1, "lies": "7% above the host's phonon bands", "motion": "It mainly stretches N#3–Si#1.", "shares_of_its_kinetic_energy": {"N#3": 0.59, "Si#1": 0.23}, "moves_for_a_longest_of_1": {"Si#1": "0.37 0.21 0.11", "N#3": "-0.79 -0.54 -0.30", "N#4": "-0.11 -0.01 0.02", "N#5": "-0.06 -0.04 -0.01"}, "changes_of_bonds_with_those_moves": {"Si#1–N#2": -0.17, "Si#1–N#3": 1.44, "Si#1–N#4": -0.27, "Si#1–N#5": -0.13}, "direction_of_Si#1's_move": "75° from the c axis", "isotopes_in_r²SCAN": [{"change": "³⁰Si in place of ²⁸Si at Si#1", "wavenumber_cm⁻¹": 785, "shift_cm⁻¹": -5.9}, {"change": "¹⁵N in place of ¹⁴N at N#3", "wavenumber_cm⁻¹": 778, "shift_cm⁻¹": -12.5}], "by_method_cm⁻¹": {"r²SCAN": 791, "HSE06": 797, "PBEsol": 772, "RPBE": 789}, "methods'_range_as_%_of_their_mean": 3.2}, {"r²SCAN_wavenumber_cm⁻¹": 774, "degeneracy": 1, "lies": "4% above the host's phonon bands, but so near them that the longest longitudinal optical waves, which the cell lacks, may reach it", "motion": "It mainly stretches N#4–Si#1.", "shares_of_its_kinetic_energy": {"N#4": 0.6, "Si#1": 0.15, "N#3": 0.04}, "moves_for_a_longest_of_1": {"Si#1": "-0.27 0.19 0.14", "N#2": "0.05 0.13 -0.07", "N#3": "-0.16 -0.17 -0.09", "N#4": "0.82 -0.46 -0.34", "N#5": "0.05 -0.03 0.12"}, "changes_of_bonds_with_those_moves": {"Si#1–N#3": 0.16, "Si#1–N#4": 1.35}, "isotopes_in_r²SCAN": [{"change": "³⁰Si in place of ²⁸Si at Si#1", "wavenumber_cm⁻¹": 770, "shift_cm⁻¹": -3.8}, {"change": "¹⁵N in place of ¹⁴N at N#4", "wavenumber_cm⁻¹": 759, "shift_cm⁻¹": -14.8}], "by_method_cm⁻¹": {"r²SCAN": 774, "HSE06": 779, "PBEsol": 753, "RPBE": 770}, "methods'_range_as_%_of_their_mean": 3.4}, {"r²SCAN_wavenumber_cm⁻¹": 763, "degeneracy": 1, "lies": "3% above the host's phonon bands, but so near them that the longest longitudinal optical waves, which the cell lacks, may reach it", "motion": "It mainly stretches N#5–Si#1.", "shares_of_its_kinetic_energy": {"N#5": 0.54, "Si#1": 0.16}, "moves_for_a_longest_of_1": {"Si#1": "0.02 0.00 -0.38", "N#2": "0.00 0.10 0.04", "N#3": "-0.13 -0.07 0.02", "N#4": "0.06 -0.04 0.05", "N#5": "0.02 0.02 1.00"}, "changes_of_bonds_with_those_moves": {"Si#1–N#5": 1.38}, "isotopes_in_r²SCAN": [{"change": "³⁰Si in place of ²⁸Si at Si#1", "wavenumber_cm⁻¹": 759, "shift_cm⁻¹": -4.2}, {"change": "¹⁵N in place of ¹⁴N at N#5", "wavenumber_cm⁻¹": 751, "shift_cm⁻¹": -12.7}]}, {"r²SCAN_wavenumber_cm⁻¹": 400, "degeneracy": 1, "lies": "in the gap between the host's phonon bands, from 342 to 538 cm⁻¹", "shares_of_its_kinetic_energy": {"Si#1": 0.42, "N#2": 0.13, "N#4": 0.06, "N#3": 0.06, "N#5": 0.05, "In#6": 0.02}, "moves_for_a_longest_of_1": {"Si#1": "-0.07 -0.99 0.07", "N#2": "-0.04 -0.75 0.17", "N#3": "-0.18 -0.50 -0.05", "N#4": "0.04 -0.54 -0.02", "N#5": "-0.03 -0.47 0.05", "In#6": "0.08 0.08 0.02"}, "changes_of_bonds_with_those_moves": {"Si#1–N#2": 0.19, "Si#1–N#3": -0.11}, "direction_of_Si#1's_move": "86° from the c axis", "isotopes_in_r²SCAN": [{"change": "³⁰Si in place of ²⁸Si at Si#1", "wavenumber_cm⁻¹": 395, "shift_cm⁻¹": -5.9}, {"change": "¹⁵N in place of ¹⁴N at N#2", "wavenumber_cm⁻¹": 399, "shift_cm⁻¹": -1.8}]}, {"r²SCAN_wavenumber_cm⁻¹": 398, "degeneracy": 1, "lies": "in the gap between the host's phonon bands, from 342 to 538 cm⁻¹", "shares_of_its_kinetic_energy": {"Si#1": 0.42, "N#4": 0.11, "N#3": 0.1, "Ga#7": 0.06, "N#5": 0.04, "N#2": 0.04}, "moves_for_a_longest_of_1": {"Si#1": "-1.00 0.06 0.02", "N#2": "-0.41 0.05 0.00", "N#3": "-0.69 -0.06 -0.08", "N#4": "-0.72 0.12 0.09", "N#5": "-0.44 0.02 0.01", "In#6": "0.03 0.04 0.02", "Ga#7": "0.24 -0.05 -0.03"}, "changes_of_bonds_with_those_moves": {"Si#1–N#3": -0.16, "Si#1–N#4": 0.18}, "direction_of_Si#1's_move": "89° from the c axis", "isotopes_in_r²SCAN": [{"change": "³⁰Si in place of ²⁸Si at Si#1", "wavenumber_cm⁻¹": 392, "shift_cm⁻¹": -5.8}]}, {"r²SCAN_wavenumber_cm⁻¹": 394, "degeneracy": 1, "lies": "in the gap between the host's phonon bands, from 342 to 538 cm⁻¹", "shares_of_its_kinetic_energy": {"Si#1": 0.41, "N#5": 0.12, "N#3": 0.06, "N#4": 0.06, "N#2": 0.05}, "moves_for_a_longest_of_1": {"Si#1": "-0.02 -0.08 -1.00", "N#2": "-0.01 0.08 -0.47", "N#3": "-0.12 -0.09 -0.49", "N#4": "0.08 -0.09 -0.50", "N#5": "-0.02 -0.06 -0.77"}, "changes_of_bonds_with_those_moves": {"Si#1–N#5": 0.23}, "direction_of_Si#1's_move": "5° from the c axis", "isotopes_in_r²SCAN": [{"change": "³⁰Si in place of ²⁸Si at Si#1", "wavenumber_cm⁻¹": 388, "shift_cm⁻¹": -5.6}, {"change": "¹⁵N in place of ¹⁴N at N#5", "wavenumber_cm⁻¹": 392, "shift_cm⁻¹": -1.8}]}], "light_atoms_in_r²SCAN": [{"atom": "Si#1", "neighbours_Å": {"N#2": 1.758, "N#3": 1.772, "N#4": 1.781, "N#5": 1.789}, "principal_axes": [{"axis": "-0.09 -0.98 0.19", "force_constant_eV/Å²": 31.9, "own_wavenumber_cm⁻¹": 556, "quartiles_cm⁻¹": [400, 400, 770]}, {"axis": "0.97 -0.04 0.23", "force_constant_eV/Å²": 30.5, "own_wavenumber_cm⁻¹": 545, "quartiles_cm⁻¹": [400, 400, 770]}, {"axis": "-0.22 0.20 0.95", "force_constant_eV/Å²": 28.5, "own_wavenumber_cm⁻¹": 526, "quartiles_cm⁻¹": [390, 390, 660]}]}], "bonds_by_method_Å": {"mean from Si#1 to N#2, N#3, N#4 and N#5": {"r²SCAN": 1.775, "HSE06": 1.776, "PBEsol": 1.783, "RPBE": 1.775}}, "host_crystal": {"primitive_cell_Å": ["3.1839 0.0000 0.0000", "-1.5920 2.7574 0.0000", "0.0000 0.0000 5.1846"], "supercell_matrices": {"72 sites": [[-2, 1, 1], [2, -1, 1], [3, 3, 1]]}}, "run_times": ["r²SCAN relaxation, force constants and local modes, in VASP, in the small cell (72 atoms): 5,576 s on 16 vCPUs (AMD EPYC).", "HSE06 relaxation and displacements, in VASP, in the small cell (72 atoms): 3,182 s on 32 vCPUs (AMD EPYC).", "PBEsol relaxation and displacements, in VASP, in the small cell (72 atoms): 553 s on 16 vCPUs (AMD EPYC).", "RPBE relaxation and displacements, in VASP, in the small cell (72 atoms): 714 s on 16 vCPUs (Intel Xeon).", "r²SCAN single point at another spin, in VASP, in the small cell (72 atoms): 243 s on 16 vCPUs (Intel Xeon)."]}